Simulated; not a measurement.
{"formula": "LiLuF4", "space_group": "I4_1/a", "property": "relaxed structure and ground state", "method": {"name": "vdW-DF2", "program": "VASP 6.6.1", "in_general": "The crystal is relaxed with density functional theory in VASP, a plane-wave PAW code, using vdW-DF2, a nonlocal van der Waals functional, with spin. DFT starts from a learned potential's guess (PET-MAD or PET-OMat) where that lies near the starting structure, and from the starting structure too where the guess goes far. A few collinear magnetic orders are tried wherever a moment survives, and the relaxation keeps the starting symmetry unless such an order lowers it. All this is at 0 K, for perfectly ordered crystals, without zero-point energy, spin–orbit coupling or a Hubbard U. VASP gives the energies, forces and stresses, and our own optimiser moves the atoms and the cell, with the stress corrected for the finite cutoff."}, "values": {"volume_Å3_per_atom": 12.22, "density_g_per_cm3": 5.84, "formation_energy_eV_per_atom": -4.025, "band_gap_eV": 7.17, "least_direct_gap_eV": 7.23, "magnetic_order": "none"}, "structure": {"origin_choice": 2, "cell": {"a": 5.212, "c": 10.798}, "sites": [["Li", "4a", 0, 0.25, 0.125], ["Lu", "4b", 0, 0.25, 0.625], ["F", "16f", 0.1654, 0.0315, 0.7949]], "relaxed_in": "vdW-DF2", "starting_structure": "a guess, made by putting other elements into another crystal's structure, and relaxing or resizing it with learned potentials", "before_relaxation": {"space_group": "I4_1/a", "origin_choice": 2, "cell": {"a": 5.132, "c": 10.507}, "sites": [["Li", "4a", 0, 0.25, 0.125], ["Lu", "4b", 0, 0.25, 0.625], ["F", "16f", 0.1673, 0.0328, 0.7937]]}}, "notes_on_the_results": {"notes": ["Relaxed LiLuF₄: space group I4_1/a, 12 atoms in the primitive cell, 12.22 Å³ per atom, 5.84 g/cm³", "Neighbours: Li has 4 F at 1.91 Å [LiF₄ tetrahedron, angles 102 to 126°]. Lu has 8 F (4 at 2.26 and 4 at 2.33 Å) [LuF₈ triangular dodecahedron]. F has 1 Li at 1.91 Å and 2 Lu at 2.26 and 2.33 Å. The shortest Li–Lu distance is 3.69 Å, Li–Li 3.75 Å and Lu–Lu 3.75 Å.", "Formation energy: −4.025 eV per atom, from bcc Li (space group Im-3m), hcp Lu (space group P6_3/mmc) and F₂ molecules.", "Magnetism: no moments survive from a start with parallel spins.", "Band gap (vdW-DF2): 7.17 eV, indirect, from a point near k = (0.22, 0.2, 1) to Γ. The least direct gap is 7.23 eV, at Γ. Here k is in the reciprocal axes of the conventional cell."]}, "run_times": {"this_calculation": ["The learned potential PET-MAD, first guess at the structure, which DFT may not use (12 atoms): 15 s on 4 vCPUs (Intel Xeon).", "VASP, vdW-DF2 single point, 2 runs (12 atoms): 52 s (32 k-points, spin-polarised, light settings) and 94 s (128 k-points) on 16 vCPUs.", "The learned potential PET-OMat, finite-difference Hessian to precondition DFT's relaxation (12 atoms): 9 s on 4 vCPUs (Intel Xeon).", "VASP, vdW-DF2 relaxation (12 atoms, 32 k-points, 4 steps): 2.2 min on 16 vCPUs (AMD EPYC).", "VASP, vdW-DF2 single point with band energies (12 atoms, 75 k-points, bands at 94 k-points): 2.0 min on 16 vCPUs (AMD EPYC).", "Together these used 1.8 vCPU-hours."]}}